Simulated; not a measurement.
{"material": "amorphous Si₆₁La₃₂Al₇ oxide", "family": "silicate, aluminate and oxynitride glasses", "design": {"Al": 7, "Mg": 0, "Sr": 0, "La": 32, "Y": 0, "Sc": 0, "Ta": 0, "Ti": 0, "nitrogen": 0}, "nominal_atomic_percent": {"Si": 21.75, "La": 11.41, "Al": 2.5, "O": 64.35}, "method": "One small cell of this glass, which a learned potential quenched from the melt. r²SCAN in the DFT code relaxed the atoms without spin, in a cell whose volume the potential had set, and HSE06 was run on the result. A gap lies between a cell's highest filled and lowest empty levels at Γ, so tail and defect states count. The formation energy is from the elements' crystals and O₂ and N₂ molecules, with no correction. The quench is many orders of magnitude faster than any real melt's, and the glass has no hydrogen or pores, so a deposited film may be denser or lighter. This composition may crystallise or unmix when it is really melted.", "check_against_measurements": "None of these values has been checked against measurements.", "atoms_in_the_cell": {"Al": 2, "La": 10, "O": 52, "Si": 17}, "shows_crystalline_order": false, "formation_energy_ev_per_atom": -3.236, "r2scan_gap_ev": 4.743, "hse06_gap_ev": 6.047, "relaxation": {"converged": true, "steps": 12, "energy_change_ev": -0.198, "largest_force_left_ev_per_angstrom": 0.057}, "structure_from_the_learned_potential": {"cubic_cell_side_angstrom": 10.628, "positions_angstrom": {"Al": [[5.461, 5.143, 0.938], [9.574, 10.202, 8.122]], "La": [[3.3, 1.831, 6.878], [8.93, 1.776, 2.846], [2.862, 7.409, 0.876], [3.923, 4.884, 4.428], [2.862, 0.779, 2.887], [6.231, 10.123, 0.629], [3.137, 2.521, 10.615], [1.147, 7.361, 7.783], [4.928, 8.069, 6.942], [7.187, 6.836, 3.42]], "O": [[4.874, 5.779, 2.446], [7.465, 1.81, 1.087], [4.81, 2.653, 4.825], [5.838, 5.747, 5.716], [5.844, 5.169, 8.31], [8.301, 5.0, 4.123], [6.435, 8.551, 5.092], [9.176, 7.876, 3.185], [3.498, 7.168, 4.984], [3.471, 6.28, 7.895], [1.48, 5.237, 1.591], [2.776, 3.228, 2.66], [2.613, 8.686, 2.822], [1.167, 6.435, 10.011], [0.506, 5.702, 6.493], [7.167, 5.655, 0.969], [1.287, 4.898, 4.09], [9.765, 5.026, 0.586], [9.442, 8.418, 8.224], [5.501, 3.45, 0.464], [3.763, 3.607, 8.535], [7.962, 4.535, 6.776], [3.065, 0.741, 9.025], [4.256, 5.622, 10.334], [8.081, 0.365, 7.804], [7.222, 8.566, 9.734], [6.313, 1.527, 9.418], [10.233, 0.078, 9.674], [5.472, 10.181, 7.821], [7.844, 3.739, 9.917], [6.288, 0.516, 4.362], [5.738, 9.042, 2.661], [7.639, 2.632, 4.902], [1.819, 0.791, 5.133], [2.145, 3.593, 6.039], [8.554, 6.234, 9.368], [1.523, 8.822, 5.241], [8.431, 10.241, 2.216], [4.373, 0.849, 1.324], [0.039, 9.22, 1.361], [4.089, 9.7, 4.694], [10.063, 3.496, 5.494], [6.062, 1.801, 6.819], [1.721, 9.253, 10.073], [1.229, 3.706, 10.095], [0.138, 3.008, 2.551], [4.187, 9.012, 10.198], [1.421, 0.779, 0.977], [7.26, 7.111, 7.419], [2.894, 9.055, 7.784], [10.567, 10.325, 6.682], [10.386, 10.266, 3.891]], "Si": [[0.61, 10.249, 0.202], [8.321, 5.172, 10.54], [0.815, 4.41, 5.618], [2.896, 8.511, 4.385], [9.656, 9.295, 2.67], [8.521, 4.008, 5.344], [0.698, 5.057, 0.114], [8.097, 7.66, 8.764], [6.549, 0.714, 7.975], [6.754, 5.575, 7.034], [4.248, 5.141, 8.726], [6.807, 2.651, 10.528], [6.181, 1.918, 5.199], [1.35, 4.021, 2.705], [3.106, 9.757, 9.233], [5.7, 9.611, 4.156], [0.697, 10.26, 5.284]]}}, "structure_relaxed_by_dft": {"cubic_cell_side_angstrom": 10.628, "positions_angstrom": {"Al": [[5.452, 5.188, 0.974], [9.541, 10.196, 8.136]], "La": [[3.344, 1.758, 6.88], [8.979, 1.79, 2.744], [2.796, 7.425, 0.875], [3.922, 4.884, 4.447], [2.816, 0.774, 2.902], [6.192, 10.155, 0.705], [3.113, 2.542, 10.627], [1.208, 7.32, 7.722], [5.133, 8.168, 7.356], [7.194, 6.838, 3.593]], "O": [[4.848, 5.809, 2.479], [7.385, 1.779, 1.083], [4.797, 2.583, 4.794], [5.927, 5.563, 5.564], [5.835, 5.288, 8.215], [8.434, 5.004, 4.154], [6.313, 8.52, 5.247], [9.156, 7.927, 3.256], [3.504, 7.156, 5.079], [3.443, 6.302, 7.939], [1.452, 5.309, 1.618], [2.782, 3.264, 2.592], [2.634, 8.617, 2.855], [1.122, 6.459, 10.011], [0.488, 5.607, 6.526], [7.146, 5.73, 0.977], [1.301, 4.852, 4.119], [9.735, 5.037, 0.605], [9.442, 8.409, 8.205], [5.471, 3.481, 0.533], [3.824, 3.613, 8.558], [7.954, 4.327, 6.758], [2.983, 0.768, 9.06], [4.288, 5.666, 10.33], [8.019, 0.348, 7.886], [6.898, 8.43, 9.195], [6.245, 1.614, 9.418], [10.172, 0.012, 9.721], [5.322, 10.474, 7.702], [7.803, 3.776, 9.968], [6.319, 0.466, 4.465], [5.86, 9.048, 2.748], [7.656, 2.62, 4.74], [1.808, 0.813, 5.18], [2.186, 3.56, 6.074], [8.541, 6.268, 9.377], [1.529, 8.838, 5.269], [8.511, 10.267, 2.126], [4.401, 0.789, 1.356], [0.088, 9.147, 1.394], [4.048, 9.748, 4.656], [10.106, 3.384, 5.468], [6.202, 1.991, 6.798], [1.712, 9.242, 10.064], [1.229, 3.747, 10.152], [0.162, 3.027, 2.5], [4.209, 9.057, 10.139], [1.384, 0.759, 0.988], [7.493, 6.923, 7.143], [2.929, 9.084, 7.784], [10.524, 10.345, 6.683], [10.432, 10.296, 3.873]], "Si": [[0.593, 10.205, 0.225], [8.292, 5.22, 10.558], [0.833, 4.335, 5.639], [2.915, 8.481, 4.44], [9.683, 9.297, 2.68], [8.574, 3.935, 5.307], [0.671, 5.093, 0.138], [8.093, 7.582, 8.554], [6.528, 0.868, 7.959], [6.798, 5.45, 6.913], [4.257, 5.161, 8.727], [6.756, 2.691, 10.557], [6.217, 1.931, 5.171], [1.354, 4.047, 2.691], [3.067, 9.79, 9.234], [5.674, 9.593, 4.256], [0.698, 10.272, 5.307]]}}, "run_times": ["a learned potential's quench at 7 K/ps in LAMMPS, 4 melts to a run, 4 runs (401 atoms): 3,905 to 4,040 s each on 4 vCPUs (AMD EPYC).", "a learned potential's quench of 6 small cells in LAMMPS (81 atoms): 223 s on 4 vCPUs (AMD EPYC).", "r²SCAN relaxation, 6 runs (79 to 84 atoms): 51 to 124 s each on 16 vCPUs (AMD EPYC, Intel Xeon).", "r²SCAN single point, 6 runs (79 to 84 atoms): 5 to 14 s each on 16 vCPUs (AMD EPYC, Intel Xeon).", "HSE06 single point, 6 runs (79 to 84 atoms): 13 to 23 s each on 16 vCPUs (AMD EPYC)."]}